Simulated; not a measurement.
{"property": "how strain changes a point defect's energies", "host": "3C-SiC", "formula": "SiC", "defect": "O on a site of C paired with a vacancy of Si", "symbol": "O_C–v_Si", "method": "Plane-wave PAW DFT, in a supercell of 256 sites with one k-point away from Γ, Gaussian smearing of 0.01 eV and no symmetry, at 0 K and without vibrations, dispersion or spin–orbit coupling. Each charge starts from its own lowest site, structure and spin, which a search of many sites, rebonded shapes and random moves had found in r²SCAN and HSE06, without strain and with an older build. Other low shapes or spins were tried again here, and any that came lower was taken. HSE06 relaxed the atoms to 0.005 eV/Å without strain, and to 0.01 at each strain of the series. DD-r²SCAN and r²SCAN each moved the atoms again, without strain. Each method has its own lattice and elastic constants, and its cutoff's middle is 510 eV in HSE06, 570 eV in DD-r²SCAN and 570 eV in r²SCAN. DD-r²SCAN is a dielectric-dependent global hybrid on r²SCAN, whose 15.3% of exact exchange is the inverse of r²SCAN's optical permittivity. G₀W₀ gives only the slope of the host's gap, on r²SCAN's orbitals and lattice and among 6×6×6 k-points. Each relaxed cell was searched for lower electronic states, with an open shell's net spin held. A strained one starts from the unstrained structure and magnetic order, so another form may come lower under strain. Dipoles come from the stress less the perfect supercell's, averaged over the defect's own symmetry. Charged formation energies have Kumagai and Oba's correction, with r²SCAN's static permittivity and its slope in the strain. Their dipoles take the band edge's own slope, in place of the program's estimated offset.", "known_error": "Against measurements, and as a share of their mean size, HSE06 missed the volumes of 12 dopants in Si, Ge, GaAs and diamond by 20% on average, the pressure shifts of 16 levels in Si, Ge, GaAs and InP by 19%, and the traceless dipoles of 6 defects in Si and diamond by 26%, with every clear sign right. Most of those levels' shifts are largely the band's own. No other host was checked, and so no oxide or nitride.", "definitions": "Strain and stress are positive in tension. The conventional cell's a lies along x and its b in the plane of x and y, and tensors are listed as xx, yy, zz, yz, xz and xy. The elastic dipole is minus the formation energy's slope in the strain, with the atoms' chemical potentials fixed. The relaxation volume is that energy's slope in the pressure, where 1 Å³ is 6.24 meV/GPa. It's the crystal's change of volume at a fixed number of sites. An atom's listed neighbours are only its nearest, and may leave out bonds that are over about a tenth longer. So these volumes and the series leave out the new site that a vacancy's atom may take elsewhere, which its formation volume and enthalpy would include. A charged defect's values depend on where its electrons go, and have the Fermi level tied to the valence band's top unless they name the conduction band. Where a strain splits either edge, dipoles and slopes take its mean, while the series takes the highest valence state and the lowest conduction one. Under biaxial strain the crystal is a film on the named plane with a free face, and under uniaxial stress a bar along the named direction with free sides, both by linear elasticity. Slopes are for the printed orientation under each equivalent plane or direction. The series takes at each sign the one that lowers the energy most, as if the defect could turn. Each charge is oriented and turned by itself, so the difference of two charges' printed slopes needn't be a level's.", "notes": ["At the charge 0: Another spin lay close in the search, so the spin is uncertain."], "host_crystal": {"space_group": "F-43m", "a_b_c_Å": {"HSE06": [4.349, 4.349, 4.349], "DD-r²SCAN": [4.344, 4.344, 4.344], "r²SCAN": [4.357, 4.357, 4.357]}, "volume_per_atom_Å3": {"HSE06": 10.28, "DD-r²SCAN": 10.25, "r²SCAN": 10.34}, "bulk_modulus_GPa": {"HSE06": 232, "DD-r²SCAN": 235, "r²SCAN": 226}, "elastic_constants_in_HSE06_GPa": {"C11": 416, "C12": 140, "C44": 259}, "band_gap_eV": {"HSE06": 2.22, "DD-r²SCAN": 2.6, "r²SCAN": 1.72}, "gap_under_pressure_meV_per_GPa": {"HSE06": -2.6, "DD-r²SCAN": -1.9, "r²SCAN": -2.8, "G₀W₀": -0.7}, "dipole_to_add_per_unit_charge_for_the_conduction_band_in_HSE06_eV": [-0.6, -0.6, -0.6, 0.0, 0.0, 0.0]}, "states": [{"charge": 1, "net_spin_μB": 1, "structure_in_HSE06": {"point_group_within_0.04_Å": "m", "in_words": "One O has 3 Si at 1.84 Å, and lies 0.29 Å from a site of C, which in the perfect crystal has 4 neighbours at a mean 1.88 Å. A site of Si, which in the perfect crystal has 4 neighbours at a mean 1.88 Å, is empty, with 3 C at 2.06 to 2.09 Å and 1 O at 2.17 Å from its middle. The largest moments, in μB, are 0.57 on C, 0.57 on C and -0.53 on C.", "nearest_atoms_Å": ["O 0.62 0.63 0.63", "Si 1.58 1.58 -0.62", "Si 1.58 -0.62 1.58", "Si -0.62 1.58 1.58", "C 0.55 -1.83 -1.83", "C -1.83 -1.84 0.57", "C -1.83 0.57 -1.84"]}, "Bader_charges_and_volumes_in_HSE06": "O -1.71 e and 14.2 Å³; the perfect host's C -2.86 e and 16.3 Å³; the perfect host's Si +2.86 e and 4.3 Å³", "elastic_dipole_eV": {"HSE06": [-0.3, 1.0, 1.0, 2.7, 3.9, 3.9], "DD-r²SCAN": [-0.6, 0.7, 0.7, 2.7, 3.9, 3.9], "r²SCAN": [-0.8, 0.7, 0.7, 2.6, 3.9, 3.9]}, "relaxation_volume_Å3": {"HSE06": 0.4, "DD-r²SCAN": 0.2, "r²SCAN": 0.2}, "relaxation_volume_with_the_Fermi_level_at_the_conduction_band_Å3": {"HSE06": 0.0, "DD-r²SCAN": -0.1, "r²SCAN": -0.3}, "slopes_of_the_formation_energy": {"meV_per_%_of_biaxial_strain": {"(0 0 1), (0 1 0)": {"HSE06": 0, "DD-r²SCAN": 3, "r²SCAN": 5}, "(1 0 0)": {"HSE06": -22, "DD-r²SCAN": -18, "r²SCAN": -19}}, "meV_per_%_of_strain_under_uniaxial_stress": {"[1 1 0], [0 1 1], [1 0 1]": {"HSE06": -37, "DD-r²SCAN": -35, "r²SCAN": -34}, "[1 -1 0], [1 0 -1]": {"HSE06": 37, "DD-r²SCAN": 39, "r²SCAN": 40}, "[0 1 -1]": {"HSE06": 13, "DD-r²SCAN": 16, "r²SCAN": 14}}}}, {"charge": 0, "net_spin_μB": 2, "structure_in_HSE06": {"point_group_within_0.04_Å": "3m", "in_words": "One O has 3 Si at 1.83 Å, and lies 0.31 Å from a site of C, which in the perfect crystal has 4 neighbours at a mean 1.88 Å. A site of Si, which in the perfect crystal has 4 neighbours at a mean 1.88 Å, is empty, with 3 C at 2.01 to 2.02 Å and 1 O at 2.19 Å from its middle. The largest moments, in μB, are 0.44 on C, 0.43 on C and 0.43 on C.", "nearest_atoms_Å": ["O 0.63 0.63 0.63", "Si 1.57 1.57 -0.62", "Si 1.57 -0.62 1.57", "Si -0.62 1.57 1.57", "C -1.80 -1.80 0.52", "C -1.80 0.52 -1.80", "C 0.52 -1.80 -1.80"]}, "Bader_charges_and_volumes_in_HSE06": "O -1.71 e and 13.8 Å³", "elastic_dipole_eV": {"HSE06": [-1.6, -1.6, -1.6, 3.6, 3.6, 3.6], "DD-r²SCAN": [-1.8, -1.8, -1.8, 3.6, 3.6, 3.6], "r²SCAN": [-1.5, -1.5, -1.5, 3.3, 3.3, 3.3]}, "relaxation_volume_Å3": {"HSE06": -1.1, "DD-r²SCAN": -1.2, "r²SCAN": -1.1}, "slopes_of_the_formation_energy": {"meV_per_%_of_biaxial_strain": {"(0 0 1), (0 1 0), (1 0 0)": {"HSE06": 21, "DD-r²SCAN": 24, "r²SCAN": 21}}, "meV_per_%_of_strain_under_uniaxial_stress": {"[1 1 0], [0 1 1], [1 0 1]": {"HSE06": -22, "DD-r²SCAN": -21, "r²SCAN": -20}, "[1 -1 0], [1 0 -1], [0 1 -1]": {"HSE06": 45, "DD-r²SCAN": 47, "r²SCAN": 42}}}}, {"charge": -1, "net_spin_μB": 1, "structure_in_HSE06": {"point_group_within_0.04_Å": "m", "in_words": "One O has 3 Si at 1.82 to 1.83 Å, and lies 0.31 Å from a site of C, which in the perfect crystal has 4 neighbours at a mean 1.88 Å. A site of Si, which in the perfect crystal has 4 neighbours at a mean 1.88 Å, is empty, with 3 C at 1.98 to 2.07 Å and 1 O at 2.19 Å from its middle. The largest moments, in μB, are 0.53 on C.", "nearest_atoms_Å": ["O 0.64 0.63 0.63", "Si 1.55 1.57 -0.63", "Si 1.55 -0.63 1.57", "Si -0.64 1.56 1.56", "C -1.76 -1.79 0.51", "C -1.76 0.51 -1.79", "C 0.55 -1.83 -1.83"]}, "Bader_charges_and_volumes_in_HSE06": "O -1.71 e and 13.7 Å³", "elastic_dipole_eV": {"HSE06": [-2.8, 0.3, 0.3, -0.3, 3.1, 3.1], "DD-r²SCAN": [-2.9, 0.2, 0.2, -0.4, 3.1, 3.1], "r²SCAN": [-3.1, 0.1, 0.1, -0.5, 3.0, 3.0]}, "relaxation_volume_Å3": {"HSE06": -0.5, "DD-r²SCAN": -0.6, "r²SCAN": -0.7}, "relaxation_volume_with_the_Fermi_level_at_the_conduction_band_Å3": {"HSE06": -0.1, "DD-r²SCAN": -0.3, "r²SCAN": -0.3}, "slopes_of_the_formation_energy": {"meV_per_%_of_biaxial_strain": {"(0 0 1), (0 1 0)": {"HSE06": 27, "DD-r²SCAN": 29, "r²SCAN": 31}, "(1 0 0)": {"HSE06": -24, "DD-r²SCAN": -22, "r²SCAN": -21}}, "meV_per_%_of_strain_under_uniaxial_stress": {"[1 1 0], [1 0 1]": {"HSE06": -15, "DD-r²SCAN": -14, "r²SCAN": -12}, "[1 -1 0], [1 0 -1]": {"HSE06": 44, "DD-r²SCAN": 44, "r²SCAN": 44}, "[0 1 1]": {"HSE06": -10, "DD-r²SCAN": -8, "r²SCAN": -7}, "[0 1 -1]": {"HSE06": -16, "DD-r²SCAN": -16, "r²SCAN": -15}}}}], "levels": [{"transition": "(+1/0)", "above_the_valence_band_eV": {"HSE06": 1.14, "DD-r²SCAN": 1.34, "r²SCAN": 0.74}, "growth_of_its_distance_from_the_valence_band_meV_per_GPa": {"HSE06": -9, "DD-r²SCAN": -9, "r²SCAN": -8}, "growth_of_its_distance_from_the_conduction_band_meV_per_GPa": {"HSE06": 7, "DD-r²SCAN": 7, "r²SCAN": 5}}, {"transition": "(0/-1)", "notes": ["In r²SCAN it lies outside the gap."], "above_the_valence_band_eV": {"HSE06": 2.18, "DD-r²SCAN": 2.34, "r²SCAN": 1.81}, "growth_of_its_distance_from_the_valence_band_meV_per_GPa": {"HSE06": 4, "DD-r²SCAN": 4, "r²SCAN": 2}, "growth_of_its_distance_from_the_conduction_band_meV_per_GPa": {"HSE06": -6, "DD-r²SCAN": -6, "r²SCAN": -5}}], "agreement_of_the_methods": "Each of the defect's volumes and slopes has 3 methods. Of the 18 that aren't close to zero, they agree on every sign, and their range is a median 14% of the largest size. They agree on the order of the charges' volumes.", "series_in_HSE06": {"hydrostatic_pressure": {"volume_change_%": [-1.5, 0.0, 1.5], "pressure_GPa": [3.59, 0.0, -3.37], "band_gap_eV": [2.214, 2.224, 2.232], "charge_+1": {"change_in_formation_energy_meV": [2, 0, -15], "the_same_at_the_conduction_band_meV": [-8, 0, -7], "mean_distance_from_O_to_its_3_nearest_Si_Å": [1.83, 1.839, 1.848], "mean_distance_from_an_empty_site_of_Si_to_its_neighbours_Å": [2.074, 2.101, 2.127]}, "charge_0": {"change_in_formation_energy_meV": [-32, 0, 17], "mean_distance_from_O_to_its_3_nearest_Si_Å": [1.821, 1.83, 1.839], "mean_distance_from_an_empty_site_of_Si_to_its_neighbours_Å": [2.032, 2.059, 2.084]}, "charge_-1": {"change_in_formation_energy_meV": [-20, 0, 5], "mean_distance_from_O_to_its_3_nearest_Si_Å": [1.816, 1.825, 1.834], "mean_distance_from_an_empty_site_of_Si_to_its_neighbours_Å": [2.032, 2.057, 2.083]}, "(+1/0)_above_the_valence_band_eV": [1.106, 1.139, 1.171], "(0/-1)_above_the_valence_band_eV": [2.19, 2.178, 2.166]}, "biaxial_strain_on_(0 0 1)_unless_another_is_named": {"strain_%": [-2.0, -1.0, 0.0, 1.0, 2.0], "stress_GPa": [-9.89, -4.78, 0.0, 4.47, 8.65], "volume_change_per_unit_strain": 1.33, "band_gap_eV": [2.02, 2.123, 2.224, 2.052, 1.89], "rise_of_the_valence_top_beyond_its_mean_slope_meV": [89, 42, 0, 77, 153], "what_spin–orbit_coupling_would_add_to_that_rise_meV": [0, 0, 0, -4, -4], "charge_+1": {"plane": ["(0 0 1)", "(0 0 1)", null, "(1 0 0)", "(1 0 0)"], "change_in_formation_energy_meV": [5, 22, 0, 40, 49], "the_same_at_the_conduction_band_meV": [-199, -79, 0, -132, -285], "mean_distance_from_O_to_its_3_nearest_Si_Å": [1.824, 1.831, 1.839, 1.847, 1.855], "mean_distance_from_an_empty_site_of_Si_to_its_neighbours_Å": [2.05, 2.076, 2.101, 2.123, 2.145]}, "charge_0": {"change_in_formation_energy_meV": [-117, -39, 0, 4, -23], "mean_distance_from_O_to_its_3_nearest_Si_Å": [1.815, 1.822, 1.83, 1.838, 1.846], "mean_distance_from_an_empty_site_of_Si_to_its_neighbours_Å": [2.011, 2.035, 2.059, 2.082, 2.104]}, "charge_-1": {"plane": ["(0 0 1)", "(0 0 1)", null, "(1 0 0)", "(1 0 0)"], "change_in_formation_energy_meV": [-239, -92, 0, -115, -257], "mean_distance_from_O_to_its_3_nearest_Si_Å": [1.809, 1.817, 1.825, 1.833, 1.841], "mean_distance_from_an_empty_site_of_Si_to_its_neighbours_Å": [2.008, 2.033, 2.057, 2.078, 2.1]}, "(+1/0)_above_the_valence_band_eV": [1.018, 1.078, 1.139, 1.104, 1.068], "(0/-1)_above_the_valence_band_eV": [2.056, 2.125, 2.178, 2.058, 1.944], "notes": ["At -2%, -1%, +1% and +2%, (0/-1) lies in the conduction band, so the charge -1 isn't stable in the gap there, though the supercell holds it."]}, "uniaxial_stress_along_[1 1 0]_unless_another_is_named": {"strain_%": [-1.0, 0.0, 1.0], "stress_GPa": [-5.02, 0.0, 4.76], "volume_change_per_unit_strain": 0.7, "band_gap_eV": [2.122, 2.224, 2.128], "rise_of_the_valence_top_beyond_its_mean_slope_meV": [70, 0, 40], "what_spin–orbit_coupling_would_add_to_that_rise_meV": [-5, 0, -4], "charge_+1": {"direction": ["[1 -1 0]", null, "[1 1 0]"], "change_in_formation_energy_meV": [19, 0, -3], "the_same_at_the_conduction_band_meV": [-83, 0, -99], "mean_distance_from_O_to_its_3_nearest_Si_Å": [1.832, 1.839, 1.841], "mean_distance_from_an_empty_site_of_Si_to_its_neighbours_Å": [2.086, 2.101, 2.112]}, "charge_0": {"direction": ["[1 -1 0]", null, "[1 1 0]"], "change_in_formation_energy_meV": [-56, 0, -29], "mean_distance_from_O_to_its_3_nearest_Si_Å": [1.824, 1.83, 1.832], "mean_distance_from_an_empty_site_of_Si_to_its_neighbours_Å": [2.046, 2.059, 2.07]}, "charge_-1": {"direction": ["[1 -1 0]", null, "[0 1 -1]"], "change_in_formation_energy_meV": [-129, 0, -63], "mean_distance_from_O_to_its_3_nearest_Si_Å": [1.819, 1.825, 1.832], "mean_distance_from_an_empty_site_of_Si_to_its_neighbours_Å": [2.044, 2.057, 2.067]}, "(+1/0)_above_the_valence_band_eV": [1.064, 1.139, 1.114], "(0/-1)_above_the_valence_band_eV": [2.105, 2.178, 2.144], "notes": ["At +1%, (0/-1) lies in the conduction band, so the charge -1 isn't stable in the gap there, though the supercell holds it."]}}, "run_times": ["HSE06 relaxation and search for lower states of the perfect supercell, in the DFT code (256 atoms): 37 s on one H200.", "HSE06 relaxation and search for lower states, in the DFT code, 3 runs (255 atoms): 35 to 45 s each on one H100.", "HSE06 relaxations and searches for lower states under strain of the perfect supercell, in the DFT code, 5 runs (256 atoms): 50 to 97 s each on one H200.", "HSE06 relaxations and searches for lower states under strain of the perfect supercell, in the DFT code (256 atoms): 57 s on one H100.", "HSE06 relaxations and searches for lower states under strain, in the DFT code, 3 runs (255 atoms): 210 to 230 s each on one H100.", "r²SCAN relaxation and search for lower states of the perfect supercell, in the DFT code (256 atoms): 160 s on 8 vCPUs (AMD EPYC).", "r²SCAN relaxation, in the DFT code, 2 runs (255 atoms): 175 to 216 s each on 8 vCPUs (Intel Xeon).", "HSE06 relaxation, in the DFT code, 2 runs (255 atoms): 18 s each on one H100.", "DD-r²SCAN relaxation and search for lower states of the perfect supercell, in the DFT code (256 atoms): 44 s on one H200.", "DD-r²SCAN relaxation and search for lower states, in the DFT code, 3 runs (255 atoms): 45 to 60 s each on one H100.", "r²SCAN relaxation and search for lower states, in the DFT code, 3 runs (255 atoms): 1,150 to 1,230 s each on 8 vCPUs (Intel Xeon)."]}